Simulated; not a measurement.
{"series": "Adsorption of the hydrides of C, N, O and F on fluorinated α-Al₂O₃(0001), with 15.3 bridging F per nm²", "what_changes": "the element", "about": "These values are gathered from the members' own records, and the series may have further members that aren't given here. A pair of members is compared in the methods that have both. The methods disagree on it if two put it in opposite orders, each by more than any stated margin, and it's otherwise too close to tell if one is within that margin. Signs are counted likewise. A percentage is null where the mean size is within the margin. Agreement between methods doesn't show that they're right.", "quantities": [{"quantity": "adsorption energy, in eV", "methods_and_checks": ["Plane-wave PAW DFT, with one adsorbate in a periodic slab's cell. A learned potential proposed the poses, r²SCAN+rVV10 relaxed the best, and the other functionals took its lowest structure, which they relaxed again on metals and left as it was elsewhere, so another form may be lower in them. Each value is for the lowest structure found in which the adsorbate stays whole, counted from the clean slab and the free adsorbate, and is negative for binding. A member that reacted in every start, or in effect in its lowest structure, is missing. Reactions weren't searched for and no barrier was calculated, so a member with no remark on a lower product may be only metastable too. Members can also differ in their cell, as each one's coverage shows, and unlike surfaces in their slab's thickness and in how fully they're ended."], "members": [{"member": "CH4", "note": "0.7 per nm²; no bond to the surface; its class is unchecked against measurements", "r²SCAN+rVV10": -0.11, "rev-vdW-DF2": -0.1, "RPBE-D3": -0.13, "HSE06-D3": -0.14, "ωB97M-V": -0.12}, {"member": "NH3", "note": "0.7 per nm²; no bond to the surface; its class is unchecked against measurements", "r²SCAN+rVV10": -0.19, "rev-vdW-DF2": -0.15, "RPBE-D3": -0.13, "HSE06-D3": -0.18, "ωB97M-V": -0.2}, {"member": "H2O", "note": "0.7 per nm²; no bond to the surface; its class is unchecked against measurements", "r²SCAN+rVV10": -0.16, "rev-vdW-DF2": -0.12, "RPBE-D3": -0.11, "HSE06-D3": -0.13, "ωB97M-V": -0.15}, {"member": "HF", "note": "0.7 per nm²; hydrogen-bonded; its class is unchecked against measurements", "r²SCAN+rVV10": -0.16, "rev-vdW-DF2": -0.12, "RPBE-D3": -0.14, "HSE06-D3": -0.14, "ωB97M-V": -0.13}], "agreement": {"margin": 0.05, "all methods": {"on_each_member's_sign": {"agree": 4, "disagree": 0}, "on_each_pair's_order": {"agree": 0, "disagree": 0, "too_close_to_tell": 6}}, "rev-vdW-DF2 against r²SCAN+rVV10": {"on_each_member's_sign": {"agree": 4, "disagree": 0}, "on_each_pair's_order": {"agree": 0, "disagree": 0, "too_close_to_tell": 6}, "mean_difference": 0.0325, "mean_absolute_difference_as_percent_of_the_mean_size": 21.0, "mean_absolute_difference_in_changes_between_members_as_percent_of_their_mean_size": null}, "RPBE-D3 against r²SCAN+rVV10": {"on_each_member's_sign": {"agree": 4, "disagree": 0}, "on_each_pair's_order": {"agree": 0, "disagree": 0, "too_close_to_tell": 6}, "mean_difference": 0.0275, "mean_absolute_difference_as_percent_of_the_mean_size": 24.2, "mean_absolute_difference_in_changes_between_members_as_percent_of_their_mean_size": null}, "HSE06-D3 against r²SCAN+rVV10": {"on_each_member's_sign": {"agree": 4, "disagree": 0}, "on_each_pair's_order": {"agree": 0, "disagree": 0, "too_close_to_tell": 6}, "mean_difference": 0.0075, "mean_absolute_difference_as_percent_of_the_mean_size": 14.5, "mean_absolute_difference_in_changes_between_members_as_percent_of_their_mean_size": null}, "ωB97M-V against r²SCAN+rVV10": {"on_each_member's_sign": {"agree": 4, "disagree": 0}, "on_each_pair's_order": {"agree": 1, "disagree": 0, "too_close_to_tell": 5}, "mean_difference": 0.005, "mean_absolute_difference_as_percent_of_the_mean_size": 9.7, "mean_absolute_difference_in_changes_between_members_as_percent_of_their_mean_size": null}}}]}